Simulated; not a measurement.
{"series": "The ideal strength of hcp crystals in shear on (1 1 -2 2) along [1 1 -2 -3]", "what_changes": "the crystal", "about": "These values are gathered from the members' own records, and the series may have further members that aren't given here. A pair of members is compared in the methods that have both. The methods disagree on it if two put it in opposite orders, each by more than any stated margin, and it's otherwise too close to tell if one is within that margin. Signs are counted likewise. A percentage is null where the mean size is within the margin. Agreement between methods doesn't show that they're right.", "quantities": [{"quantity": "the peak stress, in GPa", "methods_and_checks": ["The ideal strength is the first peak of the true stress against the engineering strain, along a path that keeps the cell's periodicity and the symmetry that the load leaves. It is an upper bound for a crystal with no defects, and real ones usually fail far below it. Each functional followed its own path in VASP 6.6.1 (a patched build). On the cases calculated so far, the main method missed its check against published measurements, most of them taken from abstracts or at second hand: a crystal's lowest limit in shear differed from the stress at an indenter's first pop-in by 38% (1.9 GPa) at the median of 22 crystals, and was the higher in 12, and the order was right in 83% of the pairs whose measurements differ by over 30%."], "members": [{"member": "hcp Co", "note": "The functionals peak at very different strains, so they may not fail in the same way. r²SCAN wrongly puts hcp Co 33 meV an atom above fcc, and in it the basal planes gain about 4 meV an atom by pairing up, even with no load. Where the load's symmetry allows, its path falls into that form, so an early peak of its own is probably the functional's fault.", "PBEsol": 11.4, "r2SCAN": 3.46, "RPBE": 7.84}, {"member": "hcp Ru", "r2SCAN": 23.8, "PBEsol": 24.9, "RPBE": 21.3}], "agreement": {"margin": 0.2, "all methods": {"on_each_member's_sign": {"agree": 2, "disagree": 0}, "on_each_pair's_order": {"agree": 1, "disagree": 0}}, "r2SCAN against PBEsol": {"on_each_member's_sign": {"agree": 2, "disagree": 0}, "on_each_pair's_order": {"agree": 1, "disagree": 0}, "mean_difference": -4.52, "mean_absolute_difference_as_percent_of_the_mean_size": 24.9, "mean_absolute_difference_in_changes_between_members_as_percent_of_their_mean_size": 50.7}, "RPBE against PBEsol": {"on_each_member's_sign": {"agree": 2, "disagree": 0}, "on_each_pair's_order": {"agree": 1, "disagree": 0}, "mean_difference": -3.58, "mean_absolute_difference_as_percent_of_the_mean_size": 19.7, "mean_absolute_difference_in_changes_between_members_as_percent_of_their_mean_size": 0.3}}}, {"quantity": "the strain at the peak, in per cent", "methods_and_checks": ["The ideal strength is the first peak of the true stress against the engineering strain, along a path that keeps the cell's periodicity and the symmetry that the load leaves. It is an upper bound for a crystal with no defects, and real ones usually fail far below it. Each functional followed its own path in VASP 6.6.1 (a patched build). On the cases calculated so far, the main method missed its check against published measurements, most of them taken from abstracts or at second hand: a crystal's lowest limit in shear differed from the stress at an indenter's first pop-in by 38% (1.9 GPa) at the median of 22 crystals, and was the higher in 12, and the order was right in 83% of the pairs whose measurements differ by over 30%."], "members": [{"member": "hcp Co", "note": "The functionals peak at very different strains, so they may not fail in the same way. r²SCAN wrongly puts hcp Co 33 meV an atom above fcc, and in it the basal planes gain about 4 meV an atom by pairing up, even with no load. Where the load's symmetry allows, its path falls into that form, so an early peak of its own is probably the functional's fault.", "PBEsol": 11.2, "r2SCAN": 4.4, "RPBE": 9.4}, {"member": "hcp Ru", "r2SCAN": 17.5, "PBEsol": 17.5, "RPBE": 17.5}], "agreement": {"margin": 2.0, "all methods": {"on_each_member's_sign": {"agree": 2, "disagree": 0}, "on_each_pair's_order": {"agree": 1, "disagree": 0}}, "r2SCAN against PBEsol": {"on_each_member's_sign": {"agree": 2, "disagree": 0}, "on_each_pair's_order": {"agree": 1, "disagree": 0}, "mean_difference": -3.4, "mean_absolute_difference_as_percent_of_the_mean_size": 23.7, "mean_absolute_difference_in_changes_between_members_as_percent_of_their_mean_size": 107.9}, "RPBE against PBEsol": {"on_each_member's_sign": {"agree": 2, "disagree": 0}, "on_each_pair's_order": {"agree": 1, "disagree": 0}, "mean_difference": -0.9, "mean_absolute_difference_as_percent_of_the_mean_size": 6.3, "mean_absolute_difference_in_changes_between_members_as_percent_of_their_mean_size": 28.6}}}]}